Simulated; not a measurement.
{"material": "P6₃/mmc Ti₃SiC₂(0001) on C2/c Nb₂O₅(100)", "family": "metals on semiconductors and insulators", "design": {"substrate": "Nb2O5", "film": "Ti3SiC2", "fit": 1}, "method": "One abrupt interface between two stoichiometric slabs in vacuum, at 0 K, with the film strained to the substrate. Indices are on the axes of each space group's standard setting. Each crystal was relaxed beforehand in r²SCAN+rVV10 in VASP. The learned potential PET-MAD ranked its faces and endings, and with D3 chose the arrangement, and but for magnetic metals and some other magnets set the film's thinning and inner displacements and each slab's far face, which DFT holds as they are. r²SCAN+rVV10 in our DFT code (PAW, 480 eV, dipole correction) relaxed up to 6 Å on each side of the interface, and the same atoms of each slab alone, for up to three pairs of endings. The values are those of the pair with the highest work of separation less the cost of its two cuts, which is the potential's less what the bare slabs gain in DFT. Band edges are those of the unstrained bulk crystals in HSE06, plus any spin–orbit shift from r²SCAN in VASP, lined up by the atoms' potentials in each slab's middle, and followed to the interface along any field there.", "check_against_measurements": {"summary": "The barriers were compared with published measurements on 249 pairs, whatever face was measured and with a pair's two barriers related by its measured gap, and were 0.45 eV off for electrons and 0.53 for holes (root mean square), with the largest misses on wide gaps. Their differences between two substrates under one metal beat predicting none, though for electrons only narrowly without the gaps of over 5 eV, but those between two metals on one substrate didn't: they were 0.44 eV off against 0.38, though 70% of those measured at 0.2 eV or more had the right sign. The works were compared with those of 62 pairs, mostly from liquid drops on ceramics or glass and then raised by 28% (the median by which the solid metals' calculated surface energies exceed their liquids' measured surface tensions), and were 0.76 J/m² too high on average, most of all on nitrides, SiC and diamond, and their differences were worse than predicting none (1.04 against 0.54 J/m²). The dipole is unchecked. Where two metals' barriers were calculated to differ by 0.65 eV or more, the measured difference was typically a third of that, so a ranking of metals is the calculation's, and may not hold in real contacts. The 25 electron barriers that were calculated at 0.6 eV or less, with 1.5 eV or more for holes, were 0.5 eV too low on average. About a fifth of the library was added after this comparison: most of its magnets, ordered alloys and semimetals, every crystal of over 24 atoms, and those with Pr, Nd or a noble gas. Eleven electron barriers with those metals, seven of them Cr's, were then 0.77 eV off, or 0.43 without Cr on BN, which was 2.2 eV too low. Three more were stopped unfinished.", "properties": {"electron barrier": {"bar": "missed, with an error in a change of substrate of 0.63 eV, against a bar of 0.40 and 1.31 for predicting no change", "least_change_taken_as_resolved": "0.65 eV"}, "hole barrier": {"bar": "missed, with an error in a change of substrate of 0.80 eV, against a bar of 0.40 and 1.71 for predicting no change", "least_change_taken_as_resolved": "0.8 eV"}}, "failed": {"a barrier's change between two metals on one substrate": "an error of 0.44 eV, against a bar of 0.40 and 0.38 for predicting no change", "work of separation": "an error in a change of 1.04 J/m², against a bar of 0.45 and 0.54 for predicting no change"}}, "known_limit": "Against measurements of liquid metals on crystals with a gap, this method's works of separation did worse than predicting no change. They are those of ideal, clean faces, and can be many times the measured ones, above all on diamond, SiC and nitrides. Our DFT code often warns that a k-mesh, which is shifted off Γ, lacks the crystal's symmetry. For 107 bulk crystals with that warning, the HSE06 gaps were within 0.1 eV of VASP's. Its effect on the slabs is untested.", "warnings": ["Nothing tests how far the two crystals would react in time, or whether this interface could be grown. Other faces, endings or oxygen contents can give very different values."], "caution": "Some of these results are doubtful; see the notes after them.", "substrate": {"formula": "Nb2O5", "space_group": "C2/c", "lattice_lengths_A": [12.77, 4.868, 5.545], "face": "(100)", "cells_in_the_ending": 1, "outer_planes_before_relaxing": "O₂, Nb₂ at 0.8 Å, O₂ at 1.2 Å, O₂ at 2.5 Å", "on_the_relaxed_bare_face": "each element's outermost atom lies at a depth of 0.0 Å for O and 0.8 Å for Nb", "hse06_gap_eV": 4.11, "r2scan_rvv10_gap_without_spin_orbit_coupling_eV": 3.09, "spin_orbit_coupling_included": true, "bare_ionisation_energy_eV": 8.77, "bare_electron_affinity_eV": 4.66}, "film": {"formula": "Ti3SiC2", "space_group": "P6_3/mmc", "lattice_lengths_A": [3.066, 3.066, 17.651], "face": "(0001)", "cells_in_the_ending": 1, "outer_planes_before_relaxing": "Ti, C at 1.1 Å, Ti at 2.4 Å", "on_the_relaxed_bare_face": "each element's outermost atom lies at a depth of 0.0 Å for Ti, 1.0 Å for C and 6.8 Å for Si", "note": "The lattice lengths are the unstrained crystal's, and the bare levels the strained film's.", "bare_work_function_eV": 4.81}, "fit": "10 cells of Ti₃SiC₂(0001) on 3 of Nb₂O₅(100), with [1-100] along [001], in 81.0 Å² and 246 atoms; the film is strained by +4.4% and −4.7% in the plane and +0.1% along its normal", "values": {"electron_barrier_eV": 0.32, "hole_barrier_eV": 3.79, "work_of_separation_J_per_m2": 4.58, "shortest_distance_across_A": 1.93, "interface_dipole_eV": -0.17}, "standard_errors": {"electron_barrier_eV": 0.2, "hole_barrier_eV": 0.2, "interface_dipole_eV": 0.2}, "definitions": {"electron_barrier_eV": "The substrate's conduction edge less the Fermi level.", "hole_barrier_eV": "The Fermi level less the substrate's valence edge.", "work_of_separation_J_per_m2": "The energy to part the interface into two relaxed slabs, with the film still strained.", "shortest_distance_across_A": "The shortest distance between an atom of the substrate and one of the film.", "interface_dipole_eV": "How far joining raises the film's levels against the substrate's, from where a common vacuum level puts them.", "standard_errors": "Rough allowances for tied endings, a field in a slab, charge in r²SCAN's bands or a semimetal's gap on the k-mesh. They aren't statistical, and leave out the method's own error."}, "search": ["the learned potential PET-MAD, with D3's dispersion, relaxed 32 placings of 2 pairs of endings, and has a work of separation of 4.78 J/m² for this one", "Nb₂O₅ ends, before relaxing and in one cell of its face, in O₂, Nb₂ at 0.8 Å, O₂ at 1.2 Å, O₂ at 2.5 Å", "Ti₃SiC₂ ends, before relaxing and in one cell of its face, in Ti, C at 1.1 Å, Ti at 2.4 Å"], "other_endings": [], "bonding": "shortest distance across 1.93 Å (Ti–O, the film's atom first); contacts within 1.17 times their covalent radii and 0.7 Å of both atoms' shortest: Ti–O 29.6 per nm² at 1.93–2.60 Å", "structure": {"cell_A": [[0.0, 5.545, 0.0], [-14.604, 0.0, 0.0], [0.0, 0.0, 48.0]], "symbols": "O O Nb Nb O O O O O O Nb Nb O O O O Nb Nb O O O O O O Nb Nb O O O O Nb Nb O O O O O O Nb Nb O O O O Nb Nb O O O O O O Nb Nb O O O O Nb Nb O O O O O O Nb Nb O O O O Nb Nb O O O O O O Nb Nb O O O O Nb Nb O O O O O O Nb Nb O O O O Nb Nb O O O O O O Nb Nb O O O O Nb Nb O O O O O O Nb Nb O O Si Ti C Ti C Ti Si Ti C Ti C Ti Si Ti C Ti C Ti Si Ti C Ti C Ti Si Ti C Ti C Ti Si Ti C Ti C Ti Si Ti C Ti C Ti Si Ti C Ti C Ti Si Ti C Ti C Ti Si Ti C Ti C Ti Si Ti C Ti C Ti Si Ti C Ti C Ti Si Ti C Ti C Ti Si Ti C Ti C Ti Si Ti C Ti C Ti Si Ti C Ti C Ti Si Ti C Ti C Ti Si Ti C Ti C Ti Si Ti C Ti C Ti Si Ti C Ti C Ti", "substrate_atoms": 126, "positions_from_the_learned_potential_A": [[-9.59, 5.12, 6.92], [-5.01, 2.35, 6.91], [-8.66, 3.54, 7.71], [-5.95, 0.77, 7.71], [-7.41, 2.12, 7.7], [-7.2, 4.9, 7.7], [-5.38, 0.87, 9.51], [-9.22, 3.64, 9.51], [-7.02, 2.78, 10.84], [-7.58, 0.01, 10.84], [-6.05, 1.32, 11.24], [-8.55, 4.09, 11.24], [-5.22, 4.97, 12.05], [-9.38, 2.2, 12.05], [-6.95, 1.14, 13.14], [-7.65, 3.91, 13.14], [-6.13, 4.81, 13.96], [-8.48, 2.03, 13.96], [-5.14, 3.34, 14.34], [-9.46, 0.57, 14.34], [-7.79, 2.5, 15.68], [-6.82, 5.27, 15.68], [-9.46, 4.43, 17.02], [-5.14, 1.66, 17.02], [-8.48, 2.97, 17.4], [-6.13, 0.19, 17.4], [-7.65, 1.09, 18.21], [-6.95, 3.86, 18.21], [-9.37, 2.75, 19.3], [-5.18, 5.5, 19.3], [-8.53, 1.0, 20.09], [-6.14, 3.73, 20.08], [-7.24, 5.32, 20.86], [-7.36, 2.53, 20.95], [-4.99, 3.91, 21.59], [-9.5, 1.11, 21.78], [-7.29, 1.23, 23.5], [-7.14, 3.95, 23.3], [-5.95, 5.41, 22.8], [-8.57, 2.67, 22.87], [-4.3, 4.73, 23.66], [-10.16, 2.35, 24.09], [-4.73, 5.12, 6.92], [-0.14, 2.35, 6.91], [-3.79, 3.54, 7.71], [-1.09, 0.77, 7.71], [-2.54, 2.12, 7.7], [-2.33, 4.9, 7.7], [-0.51, 0.87, 9.51], [-4.36, 3.64, 9.51], [-2.15, 2.78, 10.84], [-2.72, 0.01, 10.84], [-1.18, 1.32, 11.24], [-3.68, 4.09, 11.24], [-0.35, 4.97, 12.05], [-4.52, 2.2, 12.05], [-2.08, 1.14, 13.14], [-2.79, 3.91, 13.14], [-1.26, 4.81, 13.96], [-3.61, 2.03, 13.96], [-0.28, 3.34, 14.34], [-4.59, 0.57, 14.34], [-2.92, 2.5, 15.68], [-1.95, 5.27, 15.68], [-4.59, 4.43, 17.02], [-0.28, 1.66, 17.02], [-3.61, 2.97, 17.4], [-1.26, 0.19, 17.4], [-2.79, 1.09, 18.21], [-2.08, 3.86, 18.21], [-4.66, 2.74, 19.27], [-0.35, 5.48, 19.32], [-3.78, 1.03, 20.02], [-1.16, 3.85, 20.15], [-2.56, 5.36, 20.82], [-2.54, 2.59, 20.89], [-14.5, 3.89, 21.78], [-4.72, 1.23, 21.74], [-2.46, 1.21, 23.45], [-2.03, 3.73, 23.44], [-1.28, 5.33, 22.44], [-3.6, 2.84, 22.68], [-13.93, 2.41, 24.21], [-4.78, 2.24, 24.16], [-14.46, 5.12, 6.92], [-9.88, 2.35, 6.91], [-13.53, 3.54, 7.71], [-10.82, 0.77, 7.71], [-12.27, 2.12, 7.7], [-12.07, 4.9, 7.7], [-10.25, 0.87, 9.51], [-14.09, 3.64, 9.51], [-11.89, 2.78, 10.84], [-12.45, 0.01, 10.84], [-10.92, 1.32, 11.24], [-13.42, 4.09, 11.24], [-10.09, 4.97, 12.05], [-14.25, 2.2, 12.05], [-11.82, 1.14, 13.14], [-12.52, 3.91, 13.14], [-11.0, 4.81, 13.96], [-13.35, 2.03, 13.96], [-10.01, 3.34, 14.34], [-14.33, 0.57, 14.34], [-12.66, 2.5, 15.68], [-11.68, 5.27, 15.68], [-14.33, 4.43, 17.02], [-10.01, 1.66, 17.02], [-13.35, 2.97, 17.4], [-11.0, 0.19, 17.4], [-12.52, 1.09, 18.21], [-11.82, 3.86, 18.21], [-14.25, 2.7, 19.35], [-9.95, 0.01, 19.29], [-13.39, 1.03, 20.15], [-10.87, 3.81, 20.03], [-12.03, 5.24, 20.9], [-11.94, 2.41, 20.68], [-9.8, 3.85, 21.7], [-14.57, 1.11, 21.85], [-12.13, 1.06, 23.21], [-12.05, 3.98, 23.57], [-10.79, 5.33, 22.78], [-13.21, 2.57, 22.37], [-9.27, 5.04, 24.1], [-0.21, 5.18, 24.23], [-0.35, 5.06, 41.09], [-0.35, 1.31, 38.96], [-1.81, 0.38, 37.85], [-0.35, 5.0, 36.56], [-0.35, 1.3, 35.27], [-1.81, 0.36, 34.16], [-0.35, 4.93, 32.14], [-1.81, 0.36, 30.12], [-0.35, 1.31, 29.02], [-0.34, 5.01, 27.76], [-1.84, 0.38, 26.46], [-0.32, 1.23, 25.38], [-3.27, 5.06, 41.09], [-3.27, 1.31, 38.96], [-4.73, 0.38, 37.85], [-3.27, 5.0, 36.56], [-3.27, 1.3, 35.27], [-4.73, 0.36, 34.16], [-3.27, 4.93, 32.14], [-4.73, 0.36, 30.12], [-3.28, 1.3, 29.01], [-3.28, 5.0, 27.72], [-4.74, 0.38, 26.42], [-3.31, 1.31, 25.3], [-1.81, 2.29, 41.09], [-1.81, 4.08, 38.96], [-3.27, 3.15, 37.85], [-1.81, 2.23, 36.56], [-1.81, 4.07, 35.27], [-3.27, 3.14, 34.16], [-1.81, 2.16, 32.14], [-3.27, 3.14, 30.12], [-1.81, 4.08, 29.02], [-1.81, 2.23, 27.72], [-3.25, 3.13, 26.4], [-1.71, 4.16, 25.37], [-6.19, 5.06, 41.09], [-6.19, 1.31, 38.96], [-7.65, 0.38, 37.85], [-6.19, 5.0, 36.56], [-6.19, 1.3, 35.27], [-7.65, 0.36, 34.16], [-6.19, 4.93, 32.14], [-7.65, 0.36, 30.12], [-6.19, 1.3, 29.02], [-6.2, 4.99, 27.72], [-7.63, 0.37, 26.47], [-6.2, 1.34, 25.32], [-4.73, 2.29, 41.09], [-4.73, 4.08, 38.96], [-6.19, 3.15, 37.85], [-4.73, 2.23, 36.56], [-4.73, 4.07, 35.27], [-6.19, 3.14, 34.16], [-4.73, 2.16, 32.14], [-6.19, 3.14, 30.12], [-4.73, 4.07, 29.02], [-4.74, 2.21, 27.74], [-6.23, 3.15, 26.44], [-4.76, 4.02, 25.38], [-9.11, 5.06, 41.09], [-9.11, 1.31, 38.96], [-10.58, 0.38, 37.85], [-9.12, 5.0, 36.56], [-9.12, 1.3, 35.27], [-10.58, 0.36, 34.16], [-9.11, 4.93, 32.14], [-10.58, 0.36, 30.12], [-9.12, 1.3, 29.02], [-9.13, 5.0, 27.71], [-10.59, 0.4, 26.41], [-9.07, 1.21, 25.3], [-7.65, 2.29, 41.09], [-7.65, 4.08, 38.96], [-9.12, 3.15, 37.85], [-7.65, 2.23, 36.56], [-7.65, 4.07, 35.27], [-9.12, 3.14, 34.16], [-7.65, 2.16, 32.14], [-9.12, 3.14, 30.12], [-7.66, 4.07, 29.02], [-7.66, 2.22, 27.72], [-9.09, 3.16, 26.46], [-7.71, 4.15, 25.31], [-12.03, 5.06, 41.09], [-12.04, 1.31, 38.96], [-13.5, 0.38, 37.85], [-12.04, 5.0, 36.56], [-12.04, 1.3, 35.27], [-13.5, 0.36, 34.16], [-12.03, 4.93, 32.14], [-13.5, 0.36, 30.12], [-12.03, 1.3, 29.02], [-12.02, 5.01, 27.69], [-13.45, 0.42, 26.43], [-11.98, 1.4, 25.24], [-10.57, 2.29, 41.09], [-10.58, 4.08, 38.96], [-12.04, 3.15, 37.85], [-10.58, 2.23, 36.56], [-10.58, 4.07, 35.27], [-12.04, 3.14, 34.16], [-10.57, 2.16, 32.14], [-12.04, 3.14, 30.12], [-10.58, 4.08, 29.02], [-10.56, 2.24, 27.69], [-12.04, 3.14, 26.45], [-10.59, 4.0, 25.25], [-13.49, 2.29, 41.09], [-13.5, 4.08, 38.96], [-0.35, 3.15, 37.85], [-13.5, 2.23, 36.56], [-13.5, 4.07, 35.27], [-0.35, 3.14, 34.16], [-13.49, 2.16, 32.14], [-0.35, 3.14, 30.12], [-13.49, 4.08, 29.02], [-13.49, 2.25, 27.72], [-0.36, 3.21, 26.49], [-13.49, 4.08, 25.27]], "relaxed_positions_A": [[-9.59, 5.12, 6.92], [-5.01, 2.35, 6.91], [-8.66, 3.54, 7.71], [-5.95, 0.77, 7.71], [-7.41, 2.12, 7.7], [-7.2, 4.9, 7.7], [-5.38, 0.87, 9.51], [-9.22, 3.64, 9.51], [-7.02, 2.78, 10.84], [-7.58, 0.01, 10.84], [-6.05, 1.32, 11.24], [-8.55, 4.09, 11.24], [-5.22, 4.97, 12.05], [-9.38, 2.2, 12.05], [-6.95, 1.14, 13.14], [-7.65, 3.91, 13.14], [-6.13, 4.81, 13.96], [-8.48, 2.03, 13.96], [-5.14, 3.34, 14.34], [-9.46, 0.57, 14.34], [-7.79, 2.5, 15.68], [-6.82, 5.27, 15.68], [-9.46, 4.43, 17.02], [-5.14, 1.66, 17.02], [-8.48, 2.97, 17.4], [-6.13, 0.19, 17.4], [-7.65, 1.09, 18.21], [-6.95, 3.86, 18.21], [-9.35, 2.71, 19.32], [-5.12, 5.57, 19.25], [-8.54, 1.05, 20.11], [-6.04, 3.85, 20.05], [-7.17, 5.31, 20.87], [-7.09, 2.41, 20.66], [-4.94, 3.92, 21.62], [-9.63, 1.08, 21.79], [-7.19, 1.25, 23.45], [-7.11, 3.98, 23.33], [-5.91, 5.41, 22.85], [-8.33, 2.53, 22.41], [-4.27, 4.75, 23.75], [-9.39, 2.74, 24.13], [-4.73, 5.12, 6.92], [-0.14, 2.35, 6.91], [-3.79, 3.54, 7.71], [-1.09, 0.77, 7.71], [-2.54, 2.12, 7.7], [-2.33, 4.9, 7.7], [-0.51, 0.87, 9.51], [-4.36, 3.64, 9.51], [-2.15, 2.78, 10.84], [-2.72, 0.01, 10.84], [-1.18, 1.32, 11.24], [-3.68, 4.09, 11.24], [-0.35, 4.97, 12.05], [-4.52, 2.2, 12.05], [-2.08, 1.14, 13.14], [-2.79, 3.91, 13.14], [-1.26, 4.81, 13.96], [-3.61, 2.03, 13.96], [-0.28, 3.34, 14.34], [-4.59, 0.57, 14.34], [-2.92, 2.5, 15.68], [-1.95, 5.27, 15.68], [-4.59, 4.43, 17.02], [-0.28, 1.66, 17.02], [-3.61, 2.97, 17.4], [-1.26, 0.19, 17.4], [-2.79, 1.09, 18.21], [-2.08, 3.86, 18.21], [-4.54, 2.79, 19.27], [-0.31, 5.51, 19.25], [-3.73, 1.07, 20.07], [-1.14, 3.85, 20.24], [-2.44, 5.43, 20.81], [-2.5, 2.59, 20.97], [-14.4, 3.91, 21.82], [-4.66, 1.21, 21.77], [-2.4, 1.29, 23.57], [-2.04, 3.84, 23.33], [-1.12, 5.41, 22.42], [-3.6, 2.87, 22.78], [-13.9, 2.41, 24.27], [-4.88, 2.22, 24.19], [-14.46, 5.12, 6.92], [-9.88, 2.35, 6.91], [-13.53, 3.54, 7.71], [-10.82, 0.77, 7.71], [-12.27, 2.12, 7.7], [-12.07, 4.9, 7.7], [-10.25, 0.87, 9.51], [-14.09, 3.64, 9.51], [-11.89, 2.78, 10.84], [-12.45, 0.01, 10.84], [-10.92, 1.32, 11.24], [-13.42, 4.09, 11.24], [-10.09, 4.97, 12.05], [-14.25, 2.2, 12.05], [-11.82, 1.14, 13.14], [-12.52, 3.91, 13.14], [-11.0, 4.81, 13.96], [-13.35, 2.03, 13.96], [-10.01, 3.34, 14.34], [-14.33, 0.57, 14.34], [-12.66, 2.5, 15.68], [-11.68, 5.27, 15.68], [-14.33, 4.43, 17.02], [-10.01, 1.66, 17.02], [-13.35, 2.97, 17.4], [-11.0, 0.19, 17.4], [-12.52, 1.09, 18.21], [-11.82, 3.86, 18.21], [-14.3, 2.73, 19.32], [-10.07, -0.04, 19.28], [-13.46, 1.01, 20.03], [-10.88, 3.88, 20.21], [-12.24, 5.39, 20.88], [-12.11, 2.42, 20.66], [-9.51, 3.89, 21.72], [-14.36, 1.26, 21.78], [-11.86, 1.34, 23.34], [-12.12, 4.21, 23.79], [-10.89, 5.21, 22.48], [-12.9, 2.81, 22.52], [-9.54, 5.25, 24.18], [-0.31, 5.21, 24.28], [-0.57, 5.11, 41.12], [-0.57, 1.36, 38.99], [-2.03, 0.43, 37.88], [-0.57, 5.05, 36.59], [-0.57, 1.35, 35.3], [-2.03, 0.41, 34.2], [-0.57, 4.98, 32.17], [-2.03, 0.41, 30.15], [-0.57, 1.35, 29.04], [-0.56, 5.06, 27.79], [-2.02, 0.4, 26.48], [-0.53, 1.32, 25.37], [-3.49, 5.11, 41.12], [-3.49, 1.36, 38.99], [-4.95, 0.43, 37.88], [-3.49, 5.05, 36.59], [-3.49, 1.35, 35.3], [-4.95, 0.41, 34.2], [-3.49, 4.98, 32.17], [-4.95, 0.41, 30.15], [-3.49, 1.35, 29.03], [-3.49, 5.03, 27.74], [-4.94, 0.4, 26.46], [-3.47, 1.34, 25.35], [-2.03, 2.34, 41.12], [-2.03, 4.13, 38.99], [-3.49, 3.2, 37.88], [-2.03, 2.27, 36.59], [-2.03, 4.12, 35.3], [-3.49, 3.18, 34.2], [-2.03, 2.2, 32.17], [-3.49, 3.19, 30.15], [-2.03, 4.12, 29.04], [-2.02, 2.27, 27.75], [-3.46, 3.18, 26.44], [-1.94, 4.2, 25.35], [-6.41, 5.11, 41.12], [-6.41, 1.36, 38.99], [-7.87, 0.43, 37.88], [-6.41, 5.05, 36.59], [-6.41, 1.35, 35.3], [-7.87, 0.41, 34.2], [-6.41, 4.98, 32.17], [-7.87, 0.41, 30.15], [-6.41, 1.34, 29.04], [-6.42, 5.02, 27.74], [-7.88, 0.38, 26.42], [-6.35, 1.34, 25.36], [-4.95, 2.34, 41.12], [-4.95, 4.13, 38.99], [-6.41, 3.2, 37.88], [-4.95, 2.27, 36.59], [-4.95, 4.12, 35.3], [-6.41, 3.18, 34.2], [-4.95, 2.2, 32.17], [-6.41, 3.19, 30.15], [-4.95, 4.11, 29.03], [-4.95, 2.26, 27.77], [-6.47, 3.16, 26.42], [-4.97, 4.03, 25.4], [-9.33, 5.11, 41.12], [-9.33, 1.36, 38.99], [-10.79, 0.43, 37.88], [-9.33, 5.05, 36.59], [-9.33, 1.35, 35.3], [-10.79, 0.41, 34.2], [-9.33, 4.98, 32.17], [-10.79, 0.41, 30.15], [-9.33, 1.34, 29.04], [-9.33, 5.04, 27.79], [-10.82, 0.41, 26.46], [-9.35, 1.23, 25.35], [-7.87, 2.34, 41.12], [-7.87, 4.13, 38.99], [-9.33, 3.2, 37.88], [-7.87, 2.27, 36.59], [-7.87, 4.12, 35.3], [-9.33, 3.18, 34.2], [-7.87, 2.2, 32.17], [-9.33, 3.19, 30.15], [-7.87, 4.12, 29.04], [-7.88, 2.26, 27.74], [-9.33, 3.23, 26.57], [-7.97, 4.12, 25.26], [-12.25, 5.11, 41.12], [-12.25, 1.36, 38.99], [-13.71, 0.43, 37.88], [-12.25, 5.05, 36.59], [-12.25, 1.35, 35.3], [-13.71, 0.41, 34.2], [-12.25, 4.98, 32.17], [-13.71, 0.41, 30.15], [-12.25, 1.35, 29.05], [-12.26, 5.05, 27.76], [-13.69, 0.47, 26.5], [-12.32, 1.43, 25.36], [-10.79, 2.34, 41.12], [-10.79, 4.13, 38.99], [-12.25, 3.2, 37.88], [-10.79, 2.27, 36.59], [-10.79, 4.12, 35.3], [-12.25, 3.18, 34.2], [-10.79, 2.2, 32.17], [-12.25, 3.19, 30.15], [-10.79, 4.12, 29.05], [-10.78, 2.27, 27.76], [-12.24, 3.16, 26.49], [-10.72, 4.11, 25.39], [-13.71, 2.34, 41.12], [-13.71, 4.13, 38.99], [-0.57, 3.2, 37.88], [-13.71, 2.27, 36.59], [-13.71, 4.12, 35.3], [-0.57, 3.18, 34.2], [-13.71, 2.2, 32.17], [-0.57, 3.19, 30.15], [-13.71, 4.13, 29.05], [-13.72, 2.29, 27.79], [-0.58, 3.24, 26.49], [-13.71, 4.09, 25.39]], "largest_force_eV_per_A": 0.091}, "notes_on_the_results": {"warnings": ["Alone, the slab of Nb₂O₅ has states deep in its gap, as a face that isn't fully reconstructed does. Its bare levels, the dipole and the work may therefore be far from a real surface's, and so may the line-up where the crystals hardly bond.", "The Fermi level has reached r²SCAN's own conduction band, whose carriers hold it back, so the barriers are less sure. The edges are read just behind the relaxed atoms.", "The joined cell has rearranged, moving an atom of O in Nb₂O₅ by 2.8 Å, and another search could end elsewhere.", "The crystals have begun to react or mix, and the values include that. These atoms have lost at least half of their shortest bonds to their own crystal, and are bonded to the other: 5 O of Nb₂O₅ (from Nb to Ti)."]}, "run_times": ["structure search with the learned potential PET-MAD and D3 (246 atoms): 750 s on 16 vCPUs (AMD EPYC).", "r²SCAN+rVV10 potentials and edges of a bulk crystal in our DFT code (14 atoms): 8 s on 16 vCPUs (Intel Xeon).", "HSE06 band edges of a bulk crystal in our DFT code (14 atoms): 19 s on 16 vCPUs (Intel Xeon).", "r²SCAN+rVV10 relaxation of a slab in our DFT code, 3 runs (120 to 246 atoms): 175 to 2,860 s each on 16 vCPUs (AMD EPYC).", "r²SCAN+rVV10 single point of a slab in our DFT code (246 atoms): 410 s on 60 vCPUs (Intel Xeon).", "r²SCAN+rVV10 single point of a slab in our DFT code, 2 runs (120 to 126 atoms): 85 to 129 s each on 16 vCPUs (AMD EPYC)."]}